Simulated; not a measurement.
{"formula": "Sr6Sb2O11", "space_group": "P1", "property": "effective masses", "method": {"name": "r²SCAN without spin–orbit coupling or phonons, as the bare bands' conductivity masses, averaged over each edge's carriers at 300 K", "program": "The DFT code and BoltzTraP2 26.3.1", "known_error": "We have no test on bands as narrow as its holes', whose masses depend strongly on the functional, and whose real carriers often hop as small polarons, while in our tests the electrons' masses of 12 semiconductors were 8% off HSE06's."}, "notes": ["A carrier's mass is the harmonic mean over directions.", "The distance to the next band is the least at one k-point, among the states within 0.1 eV of the edge.", "Values are capped at 50 mₑ. A heavier mass is only rough, and the interpolation's noise can make it far too light.", "Coordinates of k are in the reciprocal axes of the conventional cell.", "The remaining notes are on the crystal's structure and ground state.", "The gap in r²SCAN is typically 20 to 30% too narrow, by our tests."], "values": {"electron_mass_mₑ": 0.5, "electron_masses_by_direction_mₑ": {"at 5° from [1−10]": 0.45, "at 7° from [110]": 0.49, "at 4° from the normal to the ab plane": 0.57}, "electron_density_of_states_mass_mₑ": 0.48, "effective_density_of_conduction_states_at_300_K_per_cm3": 8.4e+18, "conduction_bottom_at": "Γ", "distance_to_the_next_conduction_band_eV": 0.16, "hole_mass_mₑ": 4.8, "hole_masses_by_direction_mₑ": {"at 9° from a": 2.2, "at 10° from the normal to the ac plane": 5.9, "normal to the ab plane": "over 50"}, "hole_density_of_states_mass_mₑ": 6.3, "effective_density_of_valence_states_at_300_K_per_cm3": 3.9e+20, "valence_top_at": "zone-boundary point k = (0, 0.5, 0)", "distance_to_the_next_valence_band_eV": 0.0}, "structure": {"cell": {"a": 5.948, "b": 5.956, "c": 19.38, "alpha": 90.85, "beta": 97.53, "gamma": 119.75}, "sites": [["Sr", "1a", 0, 0, 0], ["Sr", "1a", 0.0392, 0.9558, 0.1911], ["Sr", "1a", 0.1369, 0.519, 0.6911], ["Sr", "1a", 0.1825, 0.049, 0.374], ["Sr", "1a", 0.2415, 0.5969, 0.8732], ["Sr", "1a", 0.4626, 0.6796, 0.2881], ["Sr", "1a", 0.5185, 0.2337, 0.7873], ["Sr", "1a", 0.5602, 0.7243, 0.4702], ["Sr", "1a", 0.6227, 0.3133, 0.97], ["Sr", "1a", 0.7038, 0.2698, 0.1612], ["Sr", "1a", 0.7927, 0.8704, 0.6611], ["Sr", "1a", 0.905, 0.4214, 0.4997], ["Sb", "1a", 0.2708, 0.6344, 0.0805], ["Sb", "1a", 0.3496, 0.0704, 0.5805], ["Sb", "1a", 0.8173, 0.3566, 0.3305], ["Sb", "1a", 0.881, 0.9134, 0.8306], ["O", "1a", -0.0014, 0.629, 0.2664], ["O", "1a", 0.0463, 0.7874, 0.7669], ["O", "1a", 0.0827, 0.2792, 0.1107], ["O", "1a", 0.1583, 0.4793, 0.3929], ["O", "1a", 0.2342, 0.1501, 0.8846], ["O", "1a", 0.2932, 0.2042, 0.6628], ["O", "1a", 0.3262, 0.4988, 0.9984], ["O", "1a", 0.3493, 0.7383, 0.581], ["O", "1a", 0.405, 0.2559, 0.4988], ["O", "1a", 0.4121, 0.9901, 0.0505], ["O", "1a", 0.4697, 0.236, 0.2685], ["O", "1a", 0.5325, 0.676, 0.7736], ["O", "1a", 0.5325, 0.769, 0.1625], ["O", "1a", 0.6381, 0.0723, 0.3927], ["O", "1a", 0.709, 0.0308, 0.8947], ["O", "1a", 0.7338, 0.239, 0.61], ["O", "1a", 0.7629, 0.6032, 0.3874], ["O", "1a", 0.8433, 0.6369, 0.8935], ["O", "1a", 0.8846, 0.1182, 0.2757], ["O", "1a", 0.9206, 0.1954, 0.77], ["O", "1a", 0.9388, 0.6348, 0.0804], ["O", "1a", 0.9659, 0.8546, 0.5501]], "relaxed_in": "r²SCAN", "starting_structure": "a guess, made by putting other elements into another crystal's structure, and relaxing or resizing it with learned potentials"}, "ground_state": {"method": "r²SCAN", "program": "dft", "energy_above_hull_meV_per_atom": 0, "magnetic_order": "none"}, "notes_on_the_results": {"notes": ["Holes, whose edge lies at the zone-boundary point k = (0, 0.5, 0): 2.21 mₑ at 9° from a, 5.88 at 10° from the normal to the ac plane and 5900 normal to the ab plane, with a harmonic mean of 4.82. Their density-of-states mass, with all bands and valleys, is 6.26 mₑ. At the edge's own wavevector, the next band lies 0.06 eV lower. Among the states within 0.1 eV of the edge, that vertical distance falls to zero."]}, "run_times": {"this_property": ["r²SCAN single point with band energies, 6 runs (38 atoms, 16 k-points): from 28 s (bands at 32 k-points) to 4.2 min (bands at 320 k-points) on 16 vCPUs (AMD EPYC), summing to 15 min.", "BoltzTraP2, band interpolation and Boltzmann transport (38 atoms, 9 bands, 617 irreducible k-points): 35 s on 4 vCPUs (AMD EPYC).", "Together these used 4.0 vCPU-hours."]}}